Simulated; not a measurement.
{"series": "Single impacts of Ar at 50 eV on Si(111), along the normal, aimed at point 1 of an evenly scattered sequence", "what_changes": "the surface's ending or coverage, and with it the atoms at the aim", "about": "These values are gathered from the members' own records, and the series may have further members that aren't given here. A pair of members is compared in the methods that have both. The methods disagree on it if two put it in opposite orders, each by more than any stated margin, and it's otherwise too close to tell if one is within that margin. Signs are counted likewise. A percentage is null where the mean size is within the margin. Agreement between methods doesn't show that they're right.", "quantities": [{"quantity": "the share of its energy that the projectile takes away, in %", "methods_and_checks": ["Each value is from one trajectory of a neutral atom into a slab at rest, by Born–Oppenheimer dynamics in VASP in the functional that is named. It hasn't been checked against measurements. The periodic cells are small, which can change what leaves and the damage. Such cells were tested against much larger ones with Ar, on a learned potential. Where either cell lost an atom off its top, both lost as many in about 70%. The counts of broken bonds differed by 28% of their mean. Bonds are judged by distance."], "members": [{"member": "Si(111), with one CH₃ on each top Si atom", "note": "In r²SCAN: The Ar hasn't left by the end, when it's 3.8 Å beneath the host's top, with 0.3 eV of kinetic energy. Knocked out through the back: Si. The impact reaches the slab's back, so the slab wasn't relaxed. Its own record lists a doubt.", "r²SCAN": 0.0}, {"member": "Si(111), with one Cl on each top Si atom", "note": "In r²SCAN: The Ar is still trapped at the end, and once relaxed lies 0.2 Å beneath the host's top, 3.05 Å from the nearest Si. Nothing leaves within 546 fs. Once relaxed, atoms of the slab that have moved by over 1 Å: 6 Si and 4 Cl (the deepest began 3.1 Å beneath the host's top), of which 1 took a like atom's place. The furthest move is 4.13 Å. Bonds between its remaining atoms that are broken: 10 Si–Si and 1 Si–Cl. New ones: 13 Si–Si and 1 Si–Cl (2.05 to 2.52 Å). Its own record lists a doubt.", "r²SCAN": 0.0}, {"member": "Si(111), with one H on each top Si atom", "note": "In r²SCAN: The Ar hasn't left by the end, when it's 4.2 Å beneath the host's top, with 0.3 eV of kinetic energy. Knocked out through the back: Si. The impact reaches the slab's back, so the slab wasn't relaxed. Its own record lists a doubt.", "r²SCAN": 0.0}, {"member": "Si(111), with one OH on each top Si atom", "note": "In r²SCAN: The Ar hasn't left by the end, when it's 4.0 Å beneath the host's top, with 0.2 eV of kinetic energy. Knocked out through the back: Si. The impact reaches the slab's back, so the slab wasn't relaxed. Its own record lists a doubt.", "r²SCAN": 0.0}, {"member": "bare Si(111), with adatoms and rest atoms (2×2)", "note": "In r²SCAN: The Ar hasn't left by the end, when it's 3.5 Å beneath the host's top, with 0.3 eV of kinetic energy. Once relaxed it lies 3.8 Å beneath the host's top, 2.86 Å from the nearest Si. Nothing leaves within 532 fs. Once relaxed, atoms of the slab that have moved by over 1 Å: 12 Si (the deepest began 5.1 Å beneath the host's top). The furthest move is 1.98 Å. Bonds between its remaining atoms that are broken: 8 Si–Si. New ones: 9 Si–Si (2.37 to 2.75 Å). Its own record lists a doubt."}, {"member": "Si(111), with one H on each top Si atom, after 5.2 exchanges per nm² of H for Cl", "note": "In r²SCAN: The Ar is reflected, and keeps 2.31 eV (4.6% of its energy). Nothing else leaves within 552 fs. Once relaxed, atoms of the slab that have moved by over 1 Å: 13 Si, 6 Cl and 2 H (the deepest began 3.9 Å beneath the host's top), of which 2 took a like atom's place. The furthest move is 5.88 Å. Bonds between its remaining atoms that are broken: 21 Si–Si, 2 Si–Cl and 1 Si–H. New ones: 24 Si–Si, 2 Si–Cl and 1 Si–H (1.48 to 2.75 Å). Its own record lists a doubt.", "r²SCAN": 4.6}, {"member": "Si(111), with one H on each top Si atom, after 5.2 exchanges per nm² of H for F", "note": "In r²SCAN: The Ar is still trapped at the end, and once relaxed lies 3.0 Å beneath the host's top, 2.95 Å from the nearest Si. Nothing leaves within 565 fs. Once relaxed, atoms of the slab that have moved by over 1 Å: 5 Si, 2 F and 1 H (the deepest began 3.9 Å beneath the host's top), of which 2 took a like atom's place. The furthest move is 4.94 Å. Bonds between its remaining atoms that are broken: 8 Si–Si and 1 Si–F. New ones: 9 Si–Si, 1 Si–H and 1 Si–F (1.67 to 2.68 Å). Its own record lists a doubt.", "r²SCAN": 0.0}, {"member": "Si(111), with one H on each top Si atom, after 7.8 exchanges per nm² of H for Cl", "note": "In r²SCAN: The Ar hasn't left by the end, when it's 3.9 Å beneath the host's top, with 0.6 eV of kinetic energy. Nothing leaves within 633 fs. The impact reaches the slab's back, so the slab wasn't relaxed. Its own record lists a doubt."}, {"member": "Si(111), with one H on each top Si atom, after 7.8 exchanges per nm² of H for F", "note": "In r²SCAN: The Ar is still trapped at the end, and once relaxed lies 1.7 Å beneath the host's top, 3.19 Å from the nearest Si. Nothing leaves within 539 fs. Once relaxed, atoms of the slab that have moved by over 1 Å: 5 Si and 1 F (the deepest began 3.9 Å beneath the host's top). The furthest move is 5.49 Å. Bonds between its remaining atoms that are broken: 14 Si–Si. New ones: 19 Si–Si (2.31 to 2.68 Å). Its own record lists a doubt.", "r²SCAN": 0.0}]}, {"quantity": "the projectile's greatest depth beneath the top layer of Si atoms, in Å", "methods_and_checks": ["Each value is from one trajectory of a neutral atom into a slab at rest, by Born–Oppenheimer dynamics in VASP in the functional that is named. It hasn't been checked against measurements. That layer's height is the one above which the slab at rest has about one such atom per 30 Å²."], "members": [{"member": "Si(111), with one CH₃ on each top Si atom", "note": "Its highest Si, which is bonded to 3 Si and 1 C, lies 0.0 Å above that layer, and its highest atom of any kind 2.3 Å. Its own record lists a doubt.", "r²SCAN": 4.8}, {"member": "Si(111), with one Cl on each top Si atom", "note": "Its highest Si, which is bonded to 3 Si and 1 Cl, lies 0.0 Å above that layer, and its highest atom of any kind 2.1 Å. Its own record lists a doubt.", "r²SCAN": 1.01}, {"member": "Si(111), with one H on each top Si atom", "note": "Its highest Si, which is bonded to 3 Si and 1 H, lies 0.0 Å above that layer, and its highest atom of any kind 1.5 Å. Its own record lists a doubt.", "r²SCAN": 4.57}, {"member": "Si(111), with one OH on each top Si atom", "note": "Its highest Si, which is bonded to 3 Si and 1 O, lies 0.0 Å above that layer, and its highest atom of any kind 2.1 Å. Its own record lists a doubt.", "r²SCAN": 5.07}, {"member": "bare Si(111), with adatoms and rest atoms (2×2)", "note": "Its highest Si, which is bonded to 4 Si, lies 0.7 Å above that layer, and its highest atom of any kind 0.7 Å. Its own record lists a doubt.", "r²SCAN": 4.77}, {"member": "Si(111), with one H on each top Si atom, after 5.2 exchanges per nm² of H for Cl", "note": "Its highest Si, which is bonded to 3 Si and 1 H, lies 0.1 Å above that layer, and its highest atom of any kind 2.1 Å. Its own record lists a doubt.", "r²SCAN": -0.07}, {"member": "Si(111), with one H on each top Si atom, after 5.2 exchanges per nm² of H for F", "note": "Its highest Si, which is bonded to 3 Si and 1 H, lies 0.1 Å above that layer, and its highest atom of any kind 1.6 Å. Its own record lists a doubt.", "r²SCAN": 5.64}, {"member": "Si(111), with one H on each top Si atom, after 7.8 exchanges per nm² of H for Cl", "note": "Its highest Si, which is bonded to 3 Si and 1 Cl, lies 0.0 Å above that layer, and its highest atom of any kind 2.1 Å. Its own record lists a doubt.", "r²SCAN": 5.17}, {"member": "Si(111), with one H on each top Si atom, after 7.8 exchanges per nm² of H for F", "note": "Its highest Si, which is bonded to 3 Si and 1 F, lies 0.0 Å above that layer, and its highest atom of any kind 1.6 Å. Its own record lists a doubt.", "r²SCAN": 1.98}]}, {"quantity": "the greatest kinetic energy of any of the slab's atoms, in eV", "methods_and_checks": ["Each value is from one trajectory of a neutral atom into a slab at rest, by Born–Oppenheimer dynamics in VASP in the functional that is named. It hasn't been checked against measurements."], "members": [{"member": "Si(111), with one CH₃ on each top Si atom", "note": "Its own record lists a doubt.", "r²SCAN": 11.96}, {"member": "Si(111), with one Cl on each top Si atom", "note": "Its own record lists a doubt.", "r²SCAN": 21.8}, {"member": "Si(111), with one H on each top Si atom", "note": "Its own record lists a doubt.", "r²SCAN": 23.61}, {"member": "Si(111), with one OH on each top Si atom", "note": "Its own record lists a doubt.", "r²SCAN": 15.65}, {"member": "bare Si(111), with adatoms and rest atoms (2×2)", "note": "Its own record lists a doubt.", "r²SCAN": 9.15}, {"member": "Si(111), with one H on each top Si atom, after 5.2 exchanges per nm² of H for Cl", "note": "Its own record lists a doubt.", "r²SCAN": 13.39}, {"member": "Si(111), with one H on each top Si atom, after 5.2 exchanges per nm² of H for F", "note": "Its own record lists a doubt.", "r²SCAN": 8.29}, {"member": "Si(111), with one H on each top Si atom, after 7.8 exchanges per nm² of H for Cl", "note": "Its own record lists a doubt.", "r²SCAN": 14.45}, {"member": "Si(111), with one H on each top Si atom, after 7.8 exchanges per nm² of H for F", "note": "Its own record lists a doubt.", "r²SCAN": 24.11}]}, {"quantity": "the potential energy at the step with the greatest force on the projectile, in eV", "methods_and_checks": ["Single points in VASP on structures from one r²SCAN trajectory for each member, counted from the slab at rest and the projectile far away. All the methods share those structures, and what an impact leaves is partly chance, so their agreement doesn't make a jump between members a trend. No such energy has been checked against a measurement."], "members": [{"member": "Si(111), with one CH₃ on each top Si atom", "note": "Its own record lists a doubt.", "r²SCAN": 28.33, "r²SCAN+rVV10": 28.05, "PBEsol": 26.28, "RPBE": 28.88}, {"member": "Si(111), with one Cl on each top Si atom", "note": "Its own record lists a doubt.", "r²SCAN": 23.2, "r²SCAN+rVV10": 23.0, "PBEsol": 22.1, "RPBE": 23.84}, {"member": "Si(111), with one H on each top Si atom", "note": "Its own record lists a doubt.", "r²SCAN": 26.64, "r²SCAN+rVV10": 26.42, "PBEsol": 25.28, "RPBE": 27.14}, {"member": "Si(111), with one OH on each top Si atom", "note": "Its own record lists a doubt.", "r²SCAN": 26.69, "r²SCAN+rVV10": 26.43, "PBEsol": 25.16, "RPBE": 27.4}, {"member": "bare Si(111), with adatoms and rest atoms (2×2)", "note": "Its own record lists a doubt.", "r²SCAN": 14.89, "r²SCAN+rVV10": 14.72, "PBEsol": 14.07, "RPBE": 15.39}, {"member": "Si(111), with one H on each top Si atom, after 5.2 exchanges per nm² of H for Cl", "note": "Its own record lists a doubt.", "r²SCAN": 13.43, "r²SCAN+rVV10": 13.29, "PBEsol": 12.56, "RPBE": 13.54}, {"member": "Si(111), with one H on each top Si atom, after 5.2 exchanges per nm² of H for F", "note": "Its own record lists a doubt.", "r²SCAN": 24.83, "r²SCAN+rVV10": 24.55, "PBEsol": 23.06, "RPBE": 25.36}, {"member": "Si(111), with one H on each top Si atom, after 7.8 exchanges per nm² of H for Cl", "note": "Its own record lists a doubt.", "r²SCAN": 26.7, "r²SCAN+rVV10": 26.44, "PBEsol": 24.84, "RPBE": 27.23}, {"member": "Si(111), with one H on each top Si atom, after 7.8 exchanges per nm² of H for F", "note": "Its own record lists a doubt.", "r²SCAN": 24.59, "r²SCAN+rVV10": 24.4, "PBEsol": 23.53, "RPBE": 25.08, "HSE06": 24.84}], "agreement": {"margin": 0.2, "all methods": {"on_each_member's_sign": {"agree": 9, "disagree": 0}, "on_each_pair's_order": {"agree": 32, "disagree": 1, "too_close_to_tell": 3}}, "r²SCAN+rVV10 against r²SCAN": {"on_each_member's_sign": {"agree": 9, "disagree": 0}, "on_each_pair's_order": {"agree": 32, "disagree": 0, "too_close_to_tell": 4}, "mean_difference": -0.222, "mean_absolute_difference_as_percent_of_the_mean_size": 1.0, "mean_absolute_difference_in_changes_between_members_as_percent_of_their_mean_size": 1.0}, "PBEsol against r²SCAN": {"on_each_member's_sign": {"agree": 9, "disagree": 0}, "on_each_pair's_order": {"agree": 32, "disagree": 1, "too_close_to_tell": 3}, "mean_difference": -1.38, "mean_absolute_difference_as_percent_of_the_mean_size": 5.9, "mean_absolute_difference_in_changes_between_members_as_percent_of_their_mean_size": 9.4}, "RPBE against r²SCAN": {"on_each_member's_sign": {"agree": 9, "disagree": 0}, "on_each_pair's_order": {"agree": 33, "disagree": 0, "too_close_to_tell": 3}, "mean_difference": 0.507, "mean_absolute_difference_as_percent_of_the_mean_size": 2.2, "mean_absolute_difference_in_changes_between_members_as_percent_of_their_mean_size": 2.9}}}, {"quantity": "the lasting energy of the relaxed slab and of all that left it, in eV", "methods_and_checks": ["Single points in VASP on structures from one r²SCAN trajectory for each member, counted from the slab at rest and the projectile far away. All the methods share those structures, and what an impact leaves is partly chance, so their agreement doesn't make a jump between members a trend. No such energy has been checked against a measurement. The periodic cells are small, which can change what leaves and the damage. Such cells were tested against much larger ones with Ar, on a learned potential. Where either cell lost an atom off its top, both lost as many in about 70%. The counts of broken bonds differed by 28% of their mean. Bonds are judged by distance."], "members": [{"member": "Si(111), with one CH₃ on each top Si atom", "note": "The impact reaches the slab's back, so the slab wasn't relaxed. Its own record lists a doubt."}, {"member": "Si(111), with one Cl on each top Si atom", "note": "One k-point couples the damage to its periodic images, so each method's value includes +0.01 eV, by which a shifted 2×2 mesh changes r²SCAN's on the same structures. Its own record lists a doubt.", "r²SCAN": 11.11, "r²SCAN+rVV10": 10.91, "PBEsol": 9.36, "RPBE": 10.54}, {"member": "Si(111), with one H on each top Si atom", "note": "The impact reaches the slab's back, so the slab wasn't relaxed. Its own record lists a doubt."}, {"member": "Si(111), with one OH on each top Si atom", "note": "The impact reaches the slab's back, so the slab wasn't relaxed. Its own record lists a doubt."}, {"member": "bare Si(111), with adatoms and rest atoms (2×2)", "note": "One k-point couples the damage to its periodic images, so each method's value includes +0.94 eV, by which a shifted 2×2 mesh changes r²SCAN's on the same structures. Its own record lists a doubt.", "r²SCAN": 13.06, "r²SCAN+rVV10": 12.93, "PBEsol": 10.8, "RPBE": 11.99}, {"member": "Si(111), with one H on each top Si atom, after 5.2 exchanges per nm² of H for Cl", "note": "One k-point couples the damage to its periodic images, so each method's value includes +0.12 eV, by which a shifted 2×2 mesh changes r²SCAN's on the same structures. Its own record lists a doubt.", "r²SCAN": 12.4, "r²SCAN+rVV10": 12.44, "PBEsol": 10.42, "RPBE": 10.57}, {"member": "Si(111), with one H on each top Si atom, after 5.2 exchanges per nm² of H for F", "note": "One k-point couples the damage to its periodic images, so each method's value includes +0.28 eV, by which a shifted 2×2 mesh changes r²SCAN's on the same structures. Its own record lists a doubt.", "r²SCAN": 11.6, "r²SCAN+rVV10": 11.38, "PBEsol": 10.1, "RPBE": 11.09}, {"member": "Si(111), with one H on each top Si atom, after 7.8 exchanges per nm² of H for Cl", "note": "The impact reaches the slab's back, so the slab wasn't relaxed. Its own record lists a doubt."}, {"member": "Si(111), with one H on each top Si atom, after 7.8 exchanges per nm² of H for F", "note": "One k-point couples the damage to its periodic images, so each method's value includes +0.29 eV, by which a shifted 2×2 mesh changes r²SCAN's on the same structures. Its own record lists a doubt.", "r²SCAN": 17.33, "r²SCAN+rVV10": 17.04, "PBEsol": 14.43, "RPBE": 15.68}], "agreement": {"margin": 0.3, "all methods": {"on_each_member's_sign": {"agree": 5, "disagree": 0}, "on_each_pair's_order": {"agree": 8, "disagree": 1, "too_close_to_tell": 1}}, "r²SCAN+rVV10 against r²SCAN": {"on_each_member's_sign": {"agree": 5, "disagree": 0}, "on_each_pair's_order": {"agree": 10, "disagree": 0}, "mean_difference": -0.16, "mean_absolute_difference_as_percent_of_the_mean_size": 1.3, "mean_absolute_difference_in_changes_between_members_as_percent_of_their_mean_size": 5.4}, "PBEsol against r²SCAN": {"on_each_member's_sign": {"agree": 5, "disagree": 0}, "on_each_pair's_order": {"agree": 10, "disagree": 0}, "mean_difference": -2.08, "mean_absolute_difference_as_percent_of_the_mean_size": 15.9, "mean_absolute_difference_in_changes_between_members_as_percent_of_their_mean_size": 23.8}, "RPBE against r²SCAN": {"on_each_member's_sign": {"agree": 5, "disagree": 0}, "on_each_pair's_order": {"agree": 8, "disagree": 1, "too_close_to_tell": 1}, "mean_difference": -1.13, "mean_absolute_difference_as_percent_of_the_mean_size": 8.6, "mean_absolute_difference_in_changes_between_members_as_percent_of_their_mean_size": 26.8}}}]}